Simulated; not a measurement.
{"reaction": "Ru(C2H5)Cp(CO)2 + HCl → RuCpCl(CO)2 + C2H6", "what": "Protolysis in the gas: the Cl of HCl takes the place of C2H5 on Ru, and that leaves with its H.", "abbreviations": {"Cp": "cyclopentadienyl, C5H5"}, "about": "One reaction of two uncharged molecules in the gas. The first is a precursor for atomic layer or chemical vapour deposition, a fragment of one or the product of its earlier exchanges, and the other a co-reactant, etchant, by-product or radical that it may meet. Such reactions run where doses overlap, and are only analogues of those on a surface. The reaction was listed by rule, so the same pair may react faster in another way, and its molecules may never have been made. Each is taken as a monomer, though some, such as BH3 and many of Al's, dimerise. Formulas show which atoms are joined, and no multiple bonds.", "method": {"program": "PySCF 2.15.1, in Gaussian basis sets with density fitting. Elements beyond Kr have scalar-relativistic core potentials, and lighter ones no relativity.", "search": "The learned potential OrbMol-v2 searched each molecule's shapes, conformers and spins. It sought the path from random guesses with the bonds half made, and by drawing the free molecules together, and followed each saddle down on both sides. Isomers of one complex are taken to interconvert freely.", "structures": "The lowest few forms of each molecule and the lowest path's saddles were relaxed in ωB97X-D3(BJ), in def2-TZVP with def2-SVP on C and H. So were that path's intermediates, and the reactants' complex and the deepest one where the potential binds them by over 34 kJ/mol, in one whole spin. That functional also gave the harmonic vibrations (by finite differences), the dipoles, the Mayer bond orders and the Hirshfeld charges, whose free atoms are spherical, spin-restricted Hartree–Fock ones.", "energies": "Single points on those structures in def2-TZVPD, with no counterpoise correction. ωB97M-V is the main method, and each molecule has the spin that is lowest in it. Open shells are unrestricted, and so is a singlet saddle, pair's complex or molecule with a partly filled d shell, where ωB97X-D3(BJ) finds that lower. Those states were tested for stability only in that functional, from which the others start. The d⁰ molecules of Cr, Ru and Os were tested too, unless a doubt says otherwise, but are taken as open shells only where all four functionals prefer that by 8 kJ/mol or more, since exact exchange favours it. Other singlet molecules are restricted and untested. r²SCAN has no exact exchange, and usually puts barriers too low. Spin–orbit coupling is left out, but for the levels of free O, OH and halogen atoms, which are from separate first-order PBE0 runs in our DFT code.", "thermal_terms": "Ideal gases at 1 bar, of rigid rotors with unscaled harmonic vibrations, each in one conformer. The entropy of modes under about 100 cm⁻¹ is damped by Grimme's formula. All the methods share these terms.", "rates": "Transition-state theory from the free reactants over each saddle, with Eckart's tunnelling. That is in series with their meeting, as hard spheres 5 Å across, and with the products' parting, by detailed balance with such a meeting (or for a single product, with its falling apart at kT/h). They're forward rates, in the limit of high pressure, with any complex in a steady state. An error of 10 kJ/mol changes one eightfold at 300 °C. The shared entropies' error can be tenfold too, and isn't in the spread."}, "known_errors": ["Against measurements on small molecules, ωB97M-V missed three of our five marks. Its reaction enthalpies are off by 7 kJ/mol on average (8%) in 27 cases with no transition metal, which passed, and by 20 (24%) in 14 with one, which missed. Its 16 rates of abstraction are off threefold on average, which passed. Its 12 other rates are off twentyfold, and their changes between like cases by 106%, which missed. The worst are its only two of transition metals: Ti(NMe2)4 with NH3 is ten million times too slow, for no known reason, and Fe(CO)4 with H2, which changes spin, 20,000 times too fast. Its 20 activation energies are off by 7 kJ/mol (42%), which missed. In that order CCSD(T), which lacks that Ti case, is off by 6%, 16%, elevenfold, eightfold and 21%. Four more cases have no calculated rate. Nearly all the rates are of silanes and germanes, and none is of Mo, W, Ru, Rh or Ir, nor of an exchange between centres, a silylation, an addition to an oxo or a transfer of O.", "In 47 random cases with a rate, most of them small, a separate search from other random starts gave one over ten times higher in 1 (2%), by 300,000 times, and over ten times lower in 2.", "DFT refines only the potential's lowest saddle for a stage, unless that fails. "], "molecules": {"Ru(C2H5)Cp(CO)2": {"spin": "singlet", "reacting_bonds": ["Ru–C 2.13 Å, order 0.91"], "charges_e": ["Ru +0.33"], "dipole_D": 2.94, "symmetry_number": 1}, "HCl": {"spin": "singlet", "reacting_bonds": ["H–Cl 1.28 Å, order 0.99"], "dipole_D": 1.26, "symmetry_number": 1}, "RuCpCl(CO)2": {"spin": "singlet", "reacting_bonds": ["Ru–Cl 2.37 Å, order 0.89"], "charges_e": ["Ru +0.33"], "dipole_D": 5.83, "symmetry_number": 1}, "C2H6": {"spin": "singlet", "reacting_bonds": ["H–C 1.10 Å, order 0.98"], "dipole_D": 0.0, "symmetry_number": 6}}, "reaction_enthalpy_at_298_K_kJ_mol": {"ωB97M-V": -98.2, "PW6B95-D3(BJ)": -99.7, "PBE0-D3(BJ)": -91.9, "r²SCAN-D4": -89.5, "range": "10.2 kJ/mol, 11% of their mean size", "signs": "agree"}, "of_which_zero_point_kJ_mol": 9.1, "reaction_entropy_at_298_K_J_mol_K": 10.9, "ωB97M-V_reaction_free_energy_at_1_bar_kJ_mol": {"100 °C": -102.3, "200 °C": -103.1, "300 °C": -103.8, "400 °C": -104.4}, "paths": [{"whole_spin": "singlet", "tries": 192, "path": "The lowest found. A lower one may exist.", "stages": [{"saddle_between": "the reactants' complex and an intermediate that of the reacting bonds has only the old Ru–C and the new H–C, by descents on the potential, whose saddle is like this one", "imaginary_mode_cm-1": "1122i", "enthalpy_over_the_free_reactants_at_298_K_kJ_mol": {"ωB97M-V": 76.2, "PW6B95-D3(BJ)": 79.0, "PBE0-D3(BJ)": 73.0, "r²SCAN-D4": 73.0, "range": "6.0 kJ/mol, 8% of their mean size", "signs": "agree"}, "of_which_zero_point_kJ_mol": -0.8, "entropy_at_298_K_J_mol_K": -144.9, "parting": ["Ru–C 2.32 Å, order 0.58", "H–Cl 1.76 Å, order 0.44"], "forming": ["Ru–Cl 3.36 Å, order 0.11", "H–C 1.36 Å, order 0.36"], "other_bonds_between_the_two": ["Ru–H 1.98 Å, order 0.16"], "charge_on_the_first_reactants_atoms_e": 0.41, "structure_Å": "Ru 0.00 0.00 0.00; C -2.16 0.40 -0.74; H -3.06 0.16 -0.15; H -1.99 1.46 -0.53; C -2.42 0.14 -2.22; H -2.54 -0.95 -2.39; H -3.35 0.63 -2.55; H -1.61 0.50 -2.86; C 1.31 0.87 1.56; H 2.04 1.66 1.34; C 1.56 -0.53 1.47; H 2.51 -1.00 1.22; C 0.34 -1.21 1.85; H 0.17 -2.28 1.86; C -0.63 -0.23 2.13; H -1.67 -0.44 2.38; C -0.05 1.07 1.94; H -0.54 2.03 2.11; C 0.30 -1.42 -1.25; O 0.54 -2.26 -1.97; C 0.51 1.29 -1.28; O 0.86 2.10 -2.00; Cl -2.30 -2.44 0.17; H -1.80 -0.80 -0.20"}, {"no_saddle_in_DFT": "The potential has one between an intermediate that of the reacting bonds has only the old Ru–C and the new H–C and the products' complex. DFT converged one from it, but its descents didn't reach those minima.", "electronic_energy_of_the_potentials_saddle_over_the_free_reactants_kJ_mol": {"ωB97M-V": 51.5, "PW6B95-D3(BJ)": 46.2, "PBE0-D3(BJ)": 59.9, "r²SCAN-D4": 60.8, "range": "14.6 kJ/mol, 27% of their mean size", "signs": "agree"}}]}], "rates": {"°C": [100, 200, 300, 400], "log10_rate_constant_cm3_per_molecule_and_s": {"ωB97M-V": [-24.3, -22.0, -20.5, -19.4], "PW6B95-D3(BJ)": [-24.7, -22.3, -20.8, -19.6], "PBE0-D3(BJ)": [-23.8, -21.7, -20.2, -19.2], "r²SCAN-D4": [-23.8, -21.7, -20.2, -19.2], "range": [0.9, 0.6, 0.6, 0.4]}, "ωB97M-V_log10_chance_per_collision": [-14.9, -12.7, -11.2, -10.1], "ωB97M-V_limited_at_300_°C_by": "a saddle", "ωB97M-V_tunnelling_factor_at_the_highest_saddle": [2.5, 1.7, 1.4, 1.3]}, "doubts": ["Some of these results are doubtful; see the notes after them."], "notes_on_the_results": {"doubts": ["A stage of the singlet path has no saddle in DFT, and its rate takes that stage to be no bottleneck."]}, "run_times": ["search over shapes, conformers and spins, with the learned potential OrbMol-v2, 4 runs (2 to 22 atoms): 10 to 219 s each on 4 vCPUs (AMD EPYC).", "ωB97X-D3(BJ) relaxations and vibrations, and single points in four functionals, in PySCF, 2 runs (16 to 22 atoms): 3,258 to 4,046 s each on 8 vCPUs (AMD EPYC, Intel Xeon).", "ωB97X-D3(BJ) relaxations and vibrations, and single points in four functionals, in PySCF, 2 runs (2 to 8 atoms): 8 to 34 s each on 4 vCPUs (AMD EPYC).", "search for a reaction's path, with the learned potential OrbMol-v2, 2 runs (24 atoms): 1,210 to 1,696 s each on 16 vCPUs (AMD EPYC).", "ωB97X-D3(BJ) saddle search and vibrations, and single points in four functionals, in PySCF, 2 runs (24 atoms): 1,808 to 11,466 s each on 16 vCPUs (AMD EPYC).", "ωB97X-D3(BJ) relaxation of a complex, in PySCF (24 atoms): 1,324 s on 16 vCPUs (AMD EPYC)."]}